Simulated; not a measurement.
{"material": "F-43m TiCoSb(110) on P-4m2 AlInP₂(100) [zincblende (110)]", "family": "junctions of semiconductors and insulators", "design": {"substrate": "AlInP2", "film": "TiCoSb", "fit": 1}, "method": "One abrupt interface between two stoichiometric slabs in vacuum, at 0 K, with the film strained to the substrate. Indices are on the axes of each space group's standard setting. Each crystal was relaxed beforehand in r²SCAN+rVV10 in VASP. The learned potential PET-MAD ranked its faces and endings, and with D3 chose the arrangement, and but for magnetic metals and some other magnets set the film's thinning and inner displacements and each slab's far face, which DFT holds as they are. r²SCAN+rVV10 in our DFT code (PAW, 480 eV, dipole correction) relaxed up to 6 Å on each side of the interface, and the same atoms of each slab alone, for up to three pairs of endings. The values are those of the pair with the highest work of separation less the cost of its two cuts, which is the potential's less what the bare slabs gain in DFT. Band edges are those of the unstrained bulk crystals in HSE06, plus any spin–orbit shift from r²SCAN in VASP, lined up by the atoms' potentials in each slab's middle, and followed to the interface along any field there.", "check_against_measurements": {"summary": "The valence offsets were compared with published measurements on 103 pairs, whatever face was measured, and the conduction offsets on 40, many of them derived from measured gaps. They were 0.91 and 0.93 eV off (root mean square). Half of the valence offsets were within 0.38 eV, but 19 missed by over 1 eV, and the worst by 3.9 eV. Sorted afterwards, those with a face that is said to be made neutral by a partly filled plane, or with a warning of a field, did no better than predicting no change, and those with a gap of over 6 eV were about 1.2 eV off. The work and the dipole are unchecked. About a fifth of the library was added after this comparison: most of its magnets, ordered alloys and semimetals, every crystal of over 24 atoms, and those with Pr, Nd or a noble gas.", "properties": {"valence offset": {"bar": "missed, with a mean error in a change of 0.92 eV, against a bar of 0.35 and 1.76 for predicting no change", "least_change_taken_as_resolved": "0.95 eV"}, "conduction offset": {"bar": "missed, with a mean error in a change of 0.70 eV, against a bar of 0.35 and 1.42 for predicting no change", "least_change_taken_as_resolved": "0.95 eV"}}}, "known_limit": "Our DFT code often warns that a k-mesh, which is shifted off Γ, lacks the crystal's symmetry. For 107 bulk crystals with that warning, the HSE06 gaps were within 0.1 eV of VASP's. Its effect on the slabs is untested.", "warnings": ["Under this face, AlInP₂'s ordered cell has planes with unlike shares of In and Al, where a random alloy's are alike. So its bare levels and the values belong to this ordering and ending, and needn't be the alloy's.", "AlInP₂ is a small ordered cell, which stands for a crystal whose mixed atoms are usually disordered. Its gap and band edges may differ from a random one's by a few tenths of an eV.", "Nothing tests how far the two crystals would react in time, or whether this interface could be grown. Other faces, endings or oxygen contents can give very different values."], "caution": "Some of these results are doubtful; see the notes after them.", "substrate": {"formula": "AlInP2", "space_group": "P-4m2", "lattice_lengths_A": [4.0, 4.0, 5.688], "face": "(100)", "cells_in_the_ending": 1, "outer_planes_before_relaxing": "AlP, InP at 2.0 Å", "on_the_relaxed_bare_face": "each element's outermost atom lies at a depth of 0.0 Å for P, 0.7 Å for Al and 2.1 Å for In", "hse06_gap_eV": 2.19, "r2scan_rvv10_gap_without_spin_orbit_coupling_eV": 1.84, "spin_orbit_coupling_included": true, "bare_ionisation_energy_eV": 5.96, "bare_electron_affinity_eV": 3.77}, "film": {"formula": "TiCoSb", "space_group": "F-43m", "lattice_lengths_A": [5.84, 5.84, 5.84], "face": "(110)", "cells_in_the_ending": 1, "outer_planes_before_relaxing": "TiCoSb, TiCoSb at 2.1 Å", "on_the_relaxed_bare_face": "each element's outermost atom lies at a depth of 0.0 Å for Sb, 0.4 Å for Ti and 0.4 Å for Co", "note": "The lattice lengths are the unstrained crystal's, and the bare levels the strained film's.", "hse06_gap_eV": 1.4, "r2scan_rvv10_gap_without_spin_orbit_coupling_eV": 1.21, "spin_orbit_coupling_included": true, "bare_ionisation_energy_eV": 4.79, "bare_electron_affinity_eV": 3.39}, "fit": "1 cell of TiCoSb(110) on 1 of AlInP₂(100), with [1-10] along [010], in 22.7 Å² and 53 atoms; the film is strained by −2.6% and −3.1% in the plane and +2.2% along its normal", "values": {"valence_offset_eV": 0.93, "conduction_offset_eV": 0.15, "work_of_separation_J_per_m2": 2.58, "shortest_distance_across_A": 2.22, "interface_dipole_eV": -0.24, "alignment": "between types I and II, as the two conduction edges are nearly level"}, "standard_errors": {}, "definitions": {"valence_offset_eV": "The film's valence edge less the substrate's.", "conduction_offset_eV": "The film's conduction edge less the substrate's.", "work_of_separation_J_per_m2": "The energy to part the interface into two relaxed slabs, with the film still strained.", "shortest_distance_across_A": "The shortest distance between an atom of the substrate and one of the film.", "interface_dipole_eV": "How far joining raises the film's levels against the substrate's, from where a common vacuum level puts them."}, "search": ["the learned potential PET-MAD, with D3's dispersion, relaxed 32 placings of 2 pairs of endings, and has a work of separation of 2.66 J/m² for this one", "AlInP₂ ends, before relaxing and in one cell of its face, in AlP, InP at 2.0 Å", "TiCoSb ends, before relaxing and in one cell of its face, in TiCoSb, TiCoSb at 2.1 Å", "AlInP₂'s indices are on its ordered cell's axes, and its (100) is the (110) face of its parent zincblende"], "other_endings": ["in the same DFT with AlInP₂ ending in InP, AlP at 2.0 Å, which ranks 0.17 J/m² behind: valence offset +1.08 eV, conduction offset +0.29 eV, dipole +0.09 eV and work of separation 2.41 J/m², with a bare ionisation energy of 5.78 eV for AlInP₂ and Co–P nearest across (its joined cell's furthest atom, of P, moved 0.29 Å; less sure, for states deep in a bare slab's gap)"], "bonding": "shortest distance across 2.22 Å (Co–P, the film's atom first); contacts within 1.17 times their covalent radii and 0.7 Å of both atoms' shortest: Co–P 4.4 per nm² at 2.22 Å, Ti–Al 4.4 per nm² at 2.66 Å, Sb–Al 4.4 per nm² at 2.72 Å, Ti–P 8.8 per nm² at 2.73 Å", "structure": {"cell_A": [[4.0, 0.0, 0.0], [0.0, 5.688, 0.0], [0.0, 0.0, 56.0]], "symbols": "In P Al P In P Al P In P Al P In P Al P In P Al P Ti Co Sb Ti Co Sb Ti Co Sb Ti Co Sb Ti Co Sb Ti Co Sb Ti Co Sb Ti Co Sb Ti Co Sb Ti Co Sb Ti Co Sb", "substrate_atoms": 20, "positions_from_the_learned_potential_A": [[3.99, 5.27, 7.88], [1.99, 3.94, 7.3], [2.0, 2.82, 9.39], [4.0, 1.53, 9.44], [0.0, 5.67, 11.48], [2.0, 4.11, 11.43], [2.0, 2.84, 13.45], [0.0, 1.55, 13.45], [0.0, 0.0, 15.45], [2.0, 4.14, 15.45], [2.0, 2.84, 17.45], [0.0, 1.55, 17.45], [0.0, 0.0, 19.45], [2.0, 4.14, 19.45], [1.99, 2.83, 21.4], [3.99, 1.54, 21.48], [3.99, 0.04, 23.54], [1.99, 4.18, 23.35], [1.99, 2.85, 25.24], [3.99, 1.46, 25.66], [1.99, 1.54, 48.4], [3.99, 0.15, 48.35], [1.99, 4.32, 48.7], [3.99, 4.46, 46.48], [1.99, 3.03, 46.41], [3.99, 1.6, 46.37], [1.99, 1.62, 44.29], [3.99, 0.22, 44.28], [1.99, 4.44, 44.33], [3.99, 4.47, 42.22], [1.99, 3.08, 42.22], [3.99, 1.61, 42.22], [1.99, 1.63, 40.11], [3.99, 0.23, 40.11], [1.99, 4.45, 40.11], [3.99, 4.47, 38.0], [1.99, 3.08, 38.0], [3.99, 1.61, 38.0], [1.99, 1.63, 35.89], [3.99, 0.23, 35.89], [1.99, 4.45, 35.89], [3.99, 4.47, 33.78], [1.99, 3.08, 33.78], [3.99, 1.61, 33.78], [1.99, 1.62, 31.7], [3.99, 0.22, 31.71], [1.99, 4.45, 31.67], [3.99, 4.46, 29.56], [1.99, 3.06, 29.59], [3.99, 1.61, 29.63], [1.99, 1.58, 27.57], [3.99, 0.27, 27.55], [1.99, 4.42, 27.44]], "relaxed_positions_A": [[3.99, 5.27, 7.88], [1.99, 3.94, 7.3], [2.0, 2.82, 9.39], [4.0, 1.53, 9.44], [0.0, 5.67, 11.48], [2.0, 4.11, 11.43], [2.0, 2.84, 13.45], [0.0, 1.55, 13.45], [0.0, 0.0, 15.45], [2.0, 4.14, 15.45], [2.0, 2.84, 17.45], [0.0, 1.55, 17.45], [0.0, 0.0, 19.45], [2.0, 4.14, 19.45], [2.0, 2.82, 21.41], [4.0, 1.53, 21.48], [3.99, 0.06, 23.58], [1.99, 4.19, 23.35], [1.99, 2.88, 25.24], [3.99, 1.45, 25.7], [1.99, 1.51, 48.48], [3.99, 0.11, 48.43], [1.99, 4.29, 48.78], [3.99, 4.43, 46.56], [1.99, 3.0, 46.49], [3.99, 1.57, 46.45], [1.99, 1.59, 44.37], [3.99, 0.19, 44.36], [1.99, 4.41, 44.41], [3.99, 4.44, 42.3], [1.99, 3.05, 42.3], [3.99, 1.58, 42.3], [1.99, 1.6, 40.19], [3.99, 0.2, 40.19], [1.99, 4.42, 40.19], [3.99, 4.44, 38.08], [1.99, 3.05, 38.08], [3.99, 1.58, 38.08], [1.99, 1.6, 35.97], [3.99, 0.2, 35.97], [1.99, 4.42, 35.97], [3.99, 4.44, 33.86], [1.99, 3.05, 33.86], [3.99, 1.58, 33.86], [1.99, 1.6, 31.76], [3.99, 0.2, 31.75], [1.99, 4.42, 31.74], [3.99, 4.45, 29.61], [1.99, 3.04, 29.63], [3.99, 1.59, 29.67], [1.99, 1.58, 27.56], [3.99, 0.26, 27.58], [1.99, 4.42, 27.49]], "largest_force_eV_per_A": 0.011}, "notes_on_the_results": {"warnings": ["Alone, the slab of TiCoSb has states deep in its gap, as a face that isn't fully reconstructed does. Its bare levels, the dipole and the work may therefore be far from a real surface's, and so may the line-up where the crystals hardly bond."]}, "run_times": ["structure search with the learned potential PET-MAD and D3 (53 atoms): 194 s on 16 vCPUs (AMD EPYC).", "r²SCAN+rVV10 potentials and edges of a bulk crystal in our DFT code, 2 runs (3 to 4 atoms): 5 to 10 s each on 16 vCPUs (AMD EPYC, Intel Xeon).", "HSE06 band edges of a bulk crystal in our DFT code, 2 runs (3 to 4 atoms): 7 to 9 s each on 16 vCPUs (AMD EPYC).", "r²SCAN+rVV10 relaxation of a slab in our DFT code, 5 runs (20 to 53 atoms): 20 to 408 s each on 16 vCPUs (AMD EPYC, Intel Xeon).", "r²SCAN+rVV10 single point of a slab in our DFT code, 5 runs (20 to 53 atoms): 8 to 257 s each on 16 vCPUs (AMD EPYC, Intel Xeon)."]}